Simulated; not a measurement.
{"material": "Pnma SnS(100) on Fm-3m Mg₂Ge(111)", "family": "junctions of semiconductors and insulators", "design": {"substrate": "Mg2Ge", "film": "SnS", "fit": 1}, "method": "One abrupt interface between two stoichiometric slabs in vacuum, at 0 K, with the film strained to the substrate. Indices are on the axes of each space group's standard setting. Each crystal was relaxed beforehand in r²SCAN+rVV10 in VASP. The learned potential PET-MAD ranked its faces and endings, and with D3 chose the arrangement, and but for magnetic metals and some other magnets set the film's thinning and inner displacements and each slab's far face, which DFT holds as they are. r²SCAN+rVV10 in our DFT code (PAW, 480 eV, dipole correction) relaxed up to 6 Å on each side of the interface, and the same atoms of each slab alone, for up to three pairs of endings. The values are those of the pair with the highest work of separation less the cost of its two cuts, which is the potential's less what the bare slabs gain in DFT. Band edges are those of the unstrained bulk crystals in HSE06, plus any spin–orbit shift from r²SCAN in VASP, lined up by the atoms' potentials in each slab's middle, and followed to the interface along any field there.", "check_against_measurements": {"summary": "The valence offsets were compared with published measurements on 103 pairs, whatever face was measured, and the conduction offsets on 40, many of them derived from measured gaps. They were 0.91 and 0.93 eV off (root mean square). Half of the valence offsets were within 0.38 eV, but 19 missed by over 1 eV, and the worst by 3.9 eV. Sorted afterwards, those with a face that is said to be made neutral by a partly filled plane, or with a warning of a field, did no better than predicting no change, and those with a gap of over 6 eV were about 1.2 eV off. The work and the dipole are unchecked. About a fifth of the library was added after this comparison: most of its magnets, ordered alloys and semimetals, every crystal of over 24 atoms, and those with Pr, Nd or a noble gas.", "properties": {"valence offset": {"bar": "missed, with a mean error in a change of 0.92 eV, against a bar of 0.35 and 1.76 for predicting no change", "least_change_taken_as_resolved": "0.95 eV"}, "conduction offset": {"bar": "missed, with a mean error in a change of 0.70 eV, against a bar of 0.35 and 1.42 for predicting no change", "least_change_taken_as_resolved": "0.95 eV"}}}, "known_limit": "Our DFT code often warns that a k-mesh, which is shifted off Γ, lacks the crystal's symmetry. For 107 bulk crystals with that warning, the HSE06 gaps were within 0.1 eV of VASP's. Its effect on the slabs is untested.", "warnings": ["Nothing tests how far the two crystals would react in time, or whether this interface could be grown. Other faces, endings or oxygen contents can give very different values."], "substrate": {"formula": "Mg2Ge", "space_group": "Fm-3m", "lattice_lengths_A": [6.343, 6.343, 6.343], "face": "(111)", "cells_in_the_ending": 1, "outer_planes_before_relaxing": "Mg, Ge at 0.9 Å, Mg at 1.8 Å", "on_the_relaxed_bare_face": "each element's outermost atom lies at a depth of 0.0 Å for Mg and 0.7 Å for Ge", "hse06_gap_eV": 0.42, "r2scan_rvv10_gap_without_spin_orbit_coupling_eV": 0.39, "spin_orbit_coupling_included": true, "bare_ionisation_energy_eV": 3.28, "bare_electron_affinity_eV": 2.86}, "film": {"formula": "SnS", "space_group": "Pnma", "lattice_lengths_A": [11.164, 3.962, 4.426], "face": "(100)", "cells_in_the_ending": 1, "outer_planes_before_relaxing": "Sn, S at 0.3 Å, S at 2.6 Å, Sn at 2.9 Å", "on_the_relaxed_bare_face": "each element's outermost atom lies at a depth of 0.0 Å for Sn and 0.4 Å for S", "note": "The lattice lengths are the unstrained crystal's, and the bare levels the strained film's.", "hse06_gap_eV": 1.23, "r2scan_rvv10_gap_without_spin_orbit_coupling_eV": 1.05, "spin_orbit_coupling_included": true, "bare_ionisation_energy_eV": 4.73, "bare_electron_affinity_eV": 3.5}, "fit": "2 cells of SnS(100) on 2 of Mg₂Ge(111), with [001] along [10-1], in 34.8 Å² and 74 atoms; the film is strained by +1.3% and −2.0% in the plane and +0.4% along its normal", "values": {"valence_offset_eV": -0.98, "conduction_offset_eV": -0.17, "work_of_separation_J_per_m2": 0.6, "shortest_distance_across_A": 2.63, "interface_dipole_eV": 0.47, "alignment": "staggered (type II), with the lower conduction edge in SnS and the higher valence edge in Mg₂Ge"}, "standard_errors": {}, "definitions": {"valence_offset_eV": "The film's valence edge less the substrate's.", "conduction_offset_eV": "The film's conduction edge less the substrate's.", "work_of_separation_J_per_m2": "The energy to part the interface into two relaxed slabs, with the film still strained.", "shortest_distance_across_A": "The shortest distance between an atom of the substrate and one of the film.", "interface_dipole_eV": "How far joining raises the film's levels against the substrate's, from where a common vacuum level puts them."}, "search": ["the learned potential PET-MAD, with D3's dispersion, relaxed 32 placings, and has a work of separation of 0.73 J/m² for this one", "Mg₂Ge ends, before relaxing and in one cell of its face, in Mg, Ge at 0.9 Å, Mg at 1.8 Å", "SnS ends, before relaxing and in one cell of its face, in Sn, S at 0.3 Å, S at 2.6 Å, Sn at 2.9 Å"], "other_endings": [], "bonding": "shortest distance across 2.63 Å (S–Mg, the film's atom first); contacts within 1.17 times their covalent radii and 0.7 Å of both atoms' shortest: S–Mg 2.9 per nm² at 2.63 Å, Sn–Mg 2.9 per nm² at 3.13 Å", "structure": {"cell_A": [[4.485, 0.0, 0.0], [0.0, 7.768, 0.0], [0.0, 0.0, 60.48]], "symbols": "Mg Ge Mg Mg Ge Mg Mg Ge Mg Mg Ge Mg Mg Ge Mg Mg Ge Mg Mg Ge Mg Mg Ge Mg Mg Ge Mg Mg Ge Mg Mg Ge Mg Mg Ge Mg Mg Ge Mg Mg Ge Mg Sn S S Sn Sn S S Sn Sn S S Sn Sn S S Sn Sn S S Sn Sn S S Sn Sn S S Sn Sn S S Sn", "substrate_atoms": 42, "positions_from_the_learned_potential_A": [[4.48, 2.59, 7.38], [4.48, 7.77, 8.08], [2.24, 1.3, 9.08], [0.0, 7.77, 10.88], [2.24, 1.29, 11.82], [4.48, 2.59, 12.72], [2.24, 1.29, 14.55], [0.0, 2.59, 15.46], [0.0, 0.0, 16.38], [0.0, 2.59, 18.21], [0.0, 0.0, 19.13], [2.24, 1.29, 20.04], [0.0, 0.0, 21.87], [2.24, 1.29, 22.79], [0.0, 2.59, 23.7], [2.24, 1.29, 25.53], [4.48, 2.59, 26.43], [0.01, 0.0, 27.39], [4.47, 2.61, 29.2], [0.07, 7.77, 30.14], [2.38, 1.32, 30.99], [2.24, 6.47, 7.38], [2.24, 3.88, 8.08], [0.0, 5.18, 9.08], [2.24, 3.88, 10.88], [0.0, 5.18, 11.82], [2.24, 6.47, 12.72], [0.0, 5.18, 14.55], [2.24, 6.47, 15.46], [2.24, 3.88, 16.38], [2.24, 6.47, 18.21], [2.24, 3.88, 19.13], [0.0, 5.18, 20.04], [2.24, 3.88, 21.87], [0.0, 5.18, 22.79], [2.24, 6.47, 23.7], [0.0, 5.18, 25.53], [2.25, 6.47, 26.43], [2.23, 3.88, 27.39], [2.24, 6.46, 29.2], [2.17, 3.89, 30.13], [4.27, 5.2, 31.13], [0.0, 1.5, 53.1], [2.74, 7.33, 52.73], [0.48, 1.5, 50.53], [2.23, 7.33, 50.18], [3.31, 1.49, 47.49], [0.57, 7.33, 47.13], [2.81, 1.51, 44.9], [1.07, 7.33, 44.54], [4.41, 1.5, 41.89], [2.67, 7.32, 41.53], [0.43, 1.49, 39.29], [2.17, 7.32, 38.94], [3.43, 1.51, 36.42], [0.65, 7.32, 36.07], [2.81, 1.47, 33.55], [0.94, 7.3, 33.42], [0.0, 5.38, 53.1], [2.74, 3.44, 52.73], [0.48, 5.38, 50.53], [2.23, 3.44, 50.18], [3.31, 5.38, 47.49], [0.57, 3.44, 47.13], [2.81, 5.39, 44.9], [1.07, 3.44, 44.54], [4.41, 5.38, 41.89], [2.67, 3.43, 41.53], [0.43, 5.37, 39.29], [2.17, 3.44, 38.94], [3.39, 5.36, 36.31], [0.66, 3.43, 35.98], [2.92, 5.4, 33.63], [1.14, 3.47, 33.32]], "relaxed_positions_A": [[4.48, 2.59, 7.38], [4.48, 7.77, 8.08], [2.24, 1.3, 9.08], [0.0, 7.77, 10.88], [2.24, 1.29, 11.82], [4.48, 2.59, 12.72], [2.24, 1.29, 14.55], [0.0, 2.59, 15.46], [0.0, 0.0, 16.38], [0.0, 2.59, 18.21], [0.0, 0.0, 19.13], [2.24, 1.29, 20.04], [0.0, 0.0, 21.87], [2.24, 1.29, 22.79], [0.0, 2.59, 23.7], [2.24, 1.29, 25.53], [4.48, 2.59, 26.45], [0.02, -0.0, 27.38], [4.49, 2.61, 29.2], [0.08, 7.77, 30.16], [2.39, 1.31, 31.0], [2.24, 6.47, 7.38], [2.24, 3.88, 8.08], [0.0, 5.18, 9.08], [2.24, 3.88, 10.88], [0.0, 5.18, 11.82], [2.24, 6.47, 12.72], [0.0, 5.18, 14.55], [2.24, 6.47, 15.46], [2.24, 3.88, 16.38], [2.24, 6.47, 18.21], [2.24, 3.88, 19.13], [0.0, 5.18, 20.04], [2.24, 3.88, 21.87], [0.0, 5.18, 22.79], [2.24, 6.47, 23.7], [0.0, 5.18, 25.53], [2.25, 6.47, 26.45], [2.23, 3.88, 27.37], [2.24, 6.48, 29.21], [2.18, 3.89, 30.15], [4.32, 5.19, 31.06], [-0.05, 1.51, 53.15], [2.69, 7.34, 52.78], [0.43, 1.51, 50.58], [2.18, 7.34, 50.23], [3.26, 1.51, 47.54], [0.51, 7.34, 47.18], [2.75, 1.52, 44.95], [1.02, 7.34, 44.59], [4.36, 1.51, 41.94], [2.62, 7.33, 41.58], [0.38, 1.5, 39.34], [2.12, 7.34, 38.99], [3.38, 1.53, 36.39], [0.61, 7.35, 36.09], [2.79, 1.46, 33.6], [0.94, 7.28, 33.45], [-0.05, 5.4, 53.15], [2.69, 3.46, 52.78], [0.43, 5.4, 50.58], [2.18, 3.45, 50.23], [3.26, 5.39, 47.54], [0.51, 3.46, 47.18], [2.75, 5.4, 44.95], [1.02, 3.46, 44.59], [4.36, 5.39, 41.94], [2.62, 3.45, 41.58], [0.38, 5.39, 39.34], [2.12, 3.45, 38.99], [3.36, 5.37, 36.33], [0.63, 3.44, 36.0], [2.89, 5.4, 33.68], [1.14, 3.46, 33.32]], "largest_force_eV_per_A": 0.03}, "run_times": ["structure search with the learned potential PET-MAD and D3 (74 atoms): 104 s on 16 vCPUs (AMD EPYC).", "r²SCAN+rVV10 potentials and edges of a bulk crystal in our DFT code, 2 runs (3 to 8 atoms): 4 to 8 s each on 16 vCPUs (AMD EPYC, Intel Xeon).", "HSE06 band edges of a bulk crystal in our DFT code, 2 runs (3 to 8 atoms): 9 to 20 s each on 16 vCPUs (AMD EPYC, Intel Xeon).", "r²SCAN+rVV10 relaxation of a slab in our DFT code, 3 runs (32 to 74 atoms): 35 to 199 s each on 16 vCPUs (Intel Xeon).", "r²SCAN+rVV10 single point of a slab in our DFT code, 3 runs (32 to 74 atoms): 38 to 232 s each on 16 vCPUs (Intel Xeon)."]}